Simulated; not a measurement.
{"material": "amorphous As₂₈S₇₂", "family": "chalcogenide glasses", "design": {"Ge": 0, "As": 28, "Sb": 0, "Si": 0, "Ga": 0, "chalcogens": {"S": 100}}, "nominal_atomic_percent": {"As": 28, "S": 72.0}, "method": "One small cell of this glass, which a learned potential quenched from the melt. r²SCAN-D3 in the DFT code relaxed the atoms without spin, in a cell whose volume the potential had set, and HSE06 was run on the result. A gap lies between a cell's highest filled and lowest empty levels at Γ. The gap without tail states leaves about four orbitals per hundred atoms out of each band. The formation energy is from the elements' crystals, with no correction. The quench is many orders of magnitude faster than any real melt's, and the glass has no hydrogen or pores, so a deposited film may be denser or lighter. This composition may crystallise or unmix when it is really melted. In tests r²SCAN-D3 lowered the potential's resting cells by 20 to 75 meV/atom, so the potential's structures are approximate.", "check_against_measurements": "None of these values has been checked against measurements.", "atoms_in_the_cell": {"As": 22, "S": 57}, "shows_crystalline_order": false, "formation_energy_ev_per_atom": -0.012, "r2scan_gap_ev": 1.186, "r2scan_gap_without_tail_states_ev": 2.105, "hse06_gap_ev": 1.877, "hse06_gap_without_tail_states_ev": 2.787, "relaxation": {"converged": true, "steps": 21, "energy_change_ev": -2.618, "largest_force_left_ev_per_angstrom": 0.053}, "structure_from_the_learned_potential": {"cubic_cell_side_angstrom": 12.914, "positions_angstrom": {"As": [[12.785, 6.616, 5.803], [5.672, 9.951, 10.032], [12.619, 7.861, 11.324], [9.025, 12.024, 1.409], [5.716, 0.006, 12.258], [1.864, 11.172, 8.144], [1.805, 7.965, 2.707], [1.482, 4.063, 1.441], [1.539, 4.331, 7.832], [1.585, 7.649, 8.403], [1.472, 11.021, 4.655], [4.172, 8.555, 0.463], [4.61, 5.451, 11.703], [10.054, 10.553, 11.583], [9.549, 6.289, 6.845], [2.725, 0.693, 10.366], [7.983, 2.236, 0.797], [1.489, 1.889, 3.545], [6.327, 7.041, 9.073], [8.109, 12.756, 6.647], [0.519, 2.009, 0.197], [11.142, 3.956, 11.331]], "S": [[2.959, 4.702, 6.062], [8.954, 10.642, 6.738], [9.521, 12.641, 12.189], [10.237, 0.431, 4.208], [3.25, 2.658, 5.973], [5.062, 7.66, 2.413], [4.286, 6.15, 9.548], [9.579, 7.519, 12.693], [2.329, 9.611, 1.253], [6.723, 8.172, 11.005], [6.659, 10.46, 4.483], [9.214, 3.042, 10.492], [7.038, 12.847, 8.693], [12.708, 6.567, 0.325], [5.763, 1.856, 0.665], [12.462, 11.597, 5.808], [12.624, 2.814, 9.961], [3.146, 2.768, 2.254], [5.581, 8.921, 8.024], [12.511, 8.188, 7.459], [2.015, 9.498, 9.693], [7.605, 11.157, 9.665], [7.775, 4.353, 11.134], [3.76, 12.274, 8.826], [11.979, 0.62, 5.319], [3.145, 3.708, 11.506], [10.44, 7.231, 10.86], [0.276, 3.807, 3.333], [2.769, 10.148, 6.34], [12.44, 12.516, 10.251], [0.685, 6.306, 10.033], [10.685, 6.667, 4.935], [0.409, 0.608, 1.942], [11.81, 10.487, 0.145], [10.69, 10.514, 1.862], [12.403, 4.677, 6.946], [5.78, 11.353, 1.036], [11.27, 10.985, 9.653], [3.02, 6.695, 12.732], [1.757, 2.103, 7.269], [7.553, 10.351, 0.809], [7.935, 4.467, 0.279], [0.383, 9.145, 4.023], [11.268, 2.615, 0.244], [11.603, 1.228, 9.226], [4.188, 2.45, 10.219], [7.907, 2.437, 3.1], [10.833, 6.622, 1.156], [3.473, 12.637, 12.28], [9.852, 2.404, 3.662], [6.206, 12.195, 5.498], [7.305, 3.824, 6.892], [8.679, 10.17, 4.774], [7.555, 6.869, 5.821], [3.754, 8.185, 3.897], [9.335, 4.0, 6.778], [6.649, 5.097, 5.414]]}}, "structure_relaxed_by_dft": {"cubic_cell_side_angstrom": 12.914, "positions_angstrom": {"As": [[12.61, 6.586, 5.803], [5.621, 9.827, 9.966], [12.658, 7.792, 11.623], [8.868, 11.955, 1.709], [5.726, 12.6, 12.382], [1.759, 11.253, 8.047], [1.967, 7.864, 2.804], [1.974, 3.789, 1.592], [1.357, 4.214, 7.835], [1.364, 7.646, 8.378], [1.244, 11.066, 4.457], [4.268, 8.488, 0.319], [4.806, 5.363, 11.378], [9.934, 10.392, 11.893], [9.126, 6.816, 6.595], [2.819, 0.633, 10.261], [7.934, 2.151, 0.861], [1.865, 1.591, 3.712], [6.404, 6.985, 8.751], [7.849, 0.448, 7.112], [0.992, 1.838, 0.258], [11.539, 3.826, 11.448]], "S": [[2.827, 4.781, 6.11], [8.93, 11.424, 6.637], [9.407, 12.499, 12.514], [10.969, 1.091, 3.203], [3.475, 2.79, 6.313], [4.954, 7.465, 2.349], [4.53, 5.766, 9.162], [9.676, 7.31, 0.013], [2.351, 9.325, 1.061], [6.718, 7.993, 10.8], [6.187, 11.03, 5.236], [9.464, 3.016, 10.849], [7.425, 12.806, 9.325], [12.682, 6.533, 0.667], [5.834, 1.856, 0.173], [12.133, 11.6, 5.467], [12.686, 2.569, 9.83], [3.571, 2.521, 2.542], [5.417, 8.844, 7.919], [12.303, 8.215, 7.406], [1.925, 9.501, 9.536], [7.688, 10.82, 9.682], [8.112, 4.442, 11.375], [3.753, 12.247, 8.636], [11.894, 0.68, 5.088], [3.261, 3.668, 11.322], [10.499, 7.258, 11.043], [0.666, 3.481, 3.42], [2.572, 10.279, 6.178], [12.534, 12.285, 10.524], [0.65, 6.359, 10.114], [10.586, 6.717, 4.853], [0.999, 0.365, 1.914], [11.668, 10.344, 0.479], [10.451, 10.295, 2.112], [12.217, 4.652, 6.941], [5.62, 11.54, 1.512], [11.281, 10.777, 10.06], [3.223, 6.672, 12.34], [1.658, 2.055, 7.07], [7.277, 10.33, 1.408], [7.881, 4.418, 0.531], [0.357, 9.089, 3.794], [11.732, 2.529, 0.365], [11.681, 0.906, 9.294], [4.215, 2.391, 9.945], [7.691, 2.198, 3.156], [10.752, 5.777, 0.831], [3.476, 12.591, 12.224], [9.672, 2.637, 3.554], [6.059, 0.114, 5.722], [6.788, 4.353, 6.304], [8.177, 10.96, 4.781], [7.269, 7.231, 5.346], [3.922, 8.413, 3.828], [8.765, 4.532, 6.861], [6.839, 5.361, 4.543]]}}, "run_times": ["a learned potential's quench at 0.5 K/ps in LAMMPS, 4 melts to a run, 4 runs (400 atoms): 6,921 to 7,105 s each on 4 vCPUs (AMD EPYC).", "a learned potential's quench of 6 small cells in LAMMPS (79 atoms): 285 s on 4 vCPUs (AMD EPYC).", "r²SCAN-D3 relaxation, 6 runs (78 to 79 atoms): 87 to 812 s each on 16 vCPUs (AMD EPYC, Intel Xeon).", "r²SCAN-D3 single point, 6 runs (78 to 79 atoms): 7 to 19 s each on 16 vCPUs (AMD EPYC, Intel Xeon).", "HSE06 single point, 6 runs (78 to 79 atoms): 14 to 43 s each on 16 vCPUs (AMD EPYC, Intel Xeon)."]}